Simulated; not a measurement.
{"formula": "V12Sn3Bi", "space_group": "Pmmm", "property": "a calculation that gave no result", "of": {"calculation": "magnetocrystalline anisotropy", "settings": {"functional": "r2SCAN", "self-consistent": false}}, "method": {"name": "magnetocrystalline anisotropy, for the crystal as relaxed in r²SCAN", "program": "dft"}, "caution": "The crystal's structure or ground state is in some doubt; see the notes after the results.", "structure": {"cell": {"a": 4.988, "b": 4.991, "c": 9.896}, "sites": [["V", "2m", 0, 0.2561, 0], ["V", "2n", 0, 0.2438, 0.5], ["V", "2s", 0.5, 0, 0.1254], ["V", "2s", 0.5, 0, 0.3701], ["V", "4x", 0.2396, 0.5, 0.2465], ["Sn", "1f", 0.5, 0.5, 0], ["Sn", "2q", 0, 0, 0.2496], ["Bi", "1h", 0.5, 0.5, 0.5]], "relaxed_in": "r²SCAN", "starting_structure": "a guess, made by putting other elements into a structure that a learned potential had relaxed, and scaling its cell"}, "ground_state": {"method": "r²SCAN", "program": "dft", "energy_above_hull_meV_per_atom": 55, "magnetic_order": "antiferromagnetic"}, "notes_on_the_results": {"notes": ["The anisotropy is not settled, since the spins' response to spin–orbit coupling comes out unstable. An unstable response may be the method's fault, or the calculated collinear order may be no minimum.", "The remaining notes are on the crystal's structure and ground state.", "DFT often gives a metal weak moments that the real one lacks, so this one's may not be real.", "In its magnetic order, a distortion strains the crystal by up to 0.8% and shifts atoms by up to 0.09 Å, which is averaged out in the structure that is given."]}, "run_times": {"this_calculation": ["r²SCAN single point with force-theorem magnetic anisotropy, stopped by an error, 3 runs (16 atoms, 168 k-points, spin-polarised): 3.7 to 14 min each on 16 vCPUs, summing to 25 min."]}}